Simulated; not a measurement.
{"series": "Ions by the loss of acac from In(acac)ₙ, in the gas", "what_changes": "the number of acac ligands, n", "about": "These values are gathered from the members' own records, and the series may have further members that aren't given here. A pair of members is compared in the methods that have both. The methods disagree on it if two put it in opposite orders, each by more than any stated margin, and it's otherwise too close to tell if one is within that margin. Signs are counted likewise. A percentage is null where the mean size is within the margin. Agreement between methods doesn't show that they're right.", "quantities": [{"quantity": "the threshold at 0 K of dissociative attachment, with the electron on what is lost, in eV", "methods_and_checks": ["A threshold is the least energy that an electron has to bring for the parts at rest, with no barrier or resonance calculated, and a negative one means that the step gives out energy. Single points in PySCF, in a triple-zeta basis with diffuse functions (quadruple zeta for CCSD(T)), on ωB97X-D3(BJ) structures, with a shared spin–orbit shift and, unless the value is vertical, zero-point energy. A member may never have been made. Each ion has the lowest form that any start reached. Other isomers weren't searched for, and may lie lower. Thresholds of attachment aren't checked against measurements."], "members": [{"member": "e⁻ + In(acac) → In + acac⁻", "ωB97M-V": 1.13, "PBE0-D3(BJ)": 1.1, "r²SCAN-D4": 1.16, "B2GP-PLYP-D3(BJ)": 1.23, "CCSD(T)": 1.13}, {"member": "e⁻ + In(acac)3 → In(acac)2 + acac⁻", "ωB97M-V": 1.15, "PBE0-D3(BJ)": 1.04, "r²SCAN-D4": 1.06, "B2GP-PLYP-D3(BJ)": 1.2}], "agreement": {"margin": 0.05, "all methods": {"on_each_member's_sign": {"agree": 2, "disagree": 0}, "on_each_pair's_order": {"agree": 0, "disagree": 0, "too_close_to_tell": 1}}, "PBE0-D3(BJ) against ωB97M-V": {"on_each_member's_sign": {"agree": 2, "disagree": 0}, "on_each_pair's_order": {"agree": 0, "disagree": 0, "too_close_to_tell": 1}, "mean_difference": -0.07, "mean_absolute_difference_as_percent_of_the_mean_size": 6.1, "mean_absolute_difference_in_changes_between_members_as_percent_of_their_mean_size": null}, "r²SCAN-D4 against ωB97M-V": {"on_each_member's_sign": {"agree": 2, "disagree": 0}, "on_each_pair's_order": {"agree": 0, "disagree": 0, "too_close_to_tell": 1}, "mean_difference": -0.03, "mean_absolute_difference_as_percent_of_the_mean_size": 5.3, "mean_absolute_difference_in_changes_between_members_as_percent_of_their_mean_size": null}, "B2GP-PLYP-D3(BJ) against ωB97M-V": {"on_each_member's_sign": {"agree": 2, "disagree": 0}, "on_each_pair's_order": {"agree": 0, "disagree": 0, "too_close_to_tell": 1}, "mean_difference": 0.075, "mean_absolute_difference_as_percent_of_the_mean_size": 6.6, "mean_absolute_difference_in_changes_between_members_as_percent_of_their_mean_size": null}}}]}